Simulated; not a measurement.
{"formula": "RaHg2F8", "space_group": "I422", "property": "orbital make-up of the electronic states", "method": {"name": "r²SCAN, with Löwdin's projections of the states", "program": "our DFT code", "known_error": "In our tests on 61 crystals, our DFT code and VASP agreed within 0.05 eV on a centre and 1 point on a share nine times in ten, but another choice of orbitals often changes a share by 10 to 60% of itself, and typically moves a centre by 0.1 eV, or by 0.3 for an early metal's d and 0.7 for a metal's p."}, "notes": ["Our DFT code projects the states on free atoms' orbitals, made orthogonal by Löwdin's method, and our own script averages over energy, so counts and shares are approximate.", "A shell's centre is the mean energy of the middle 80% of its filled states, over all its element's atoms, and its marks are the means around their 10% and 90% points. Its count includes its share of the bonds, so a formally empty shell has one too.", "What a shell has below the lowest energy that is counted, as in the 2s bands of N, O and F, is left out, so its count can be short.", "Energies are from the valence-band top, and states are counted down to −12 eV, or −17 for Hg 5d. A shell may have gaps between its marks, so its centre is a mean and needn't be a level. Weight in a distant band can pull a mark far out, and the centre too.", "The shares of the highest filled and the lowest empty state are means over any states that are degenerate with them. Those within 0.3 eV can differ, since a flatter band nearby can outweigh that state.", "The rest of the states lies in shells that aren't named, such as most elements' outer s, or in no orbital, as between the atoms. Most metals' empty p shells aren't projected on, so their neighbours' counts and shares take in part of that weight.", "The empty d shell of Ra is projected on for the shares, and not for the counts.", "The d shell of Ra is wide enough to take in part of the neighbours' states, so its weight in the filled states can be too high.", "These states are calculated without spin–orbit coupling, which would split Hg 5d.", "The remaining notes are on the crystal's structure and ground state.", "Nearly all the compounds of Ra from which the hull is built are copies of like elements' compounds, so a missing competing phase is likelier than usual.", "With spin–orbit coupling a gap in r²SCAN is usually too narrow, so it needn't be nearer the real one than the gap without.", "r²SCAN can choose the wrong magnetic order, or give one to a crystal that really has none."], "values": {"filled_shells": {"Hg 5d": {"electrons_per_atom": 9.5, "centre_eV": -5.17, "lower_mark_eV": -6.4, "upper_mark_eV": -2.0}, "F 2p": {"electrons_per_atom": 5.6, "centre_eV": -2.27, "lower_mark_eV": -5.0, "upper_mark_eV": -1.3}}, "shares_within_0.3_eV_of_the_valence_band_top_percent": {"F 2p": 66, "Hg 5d": 31, "Ra 6d": 1, "the rest": 2}, "shares_within_0.3_eV_of_the_conduction_band_bottom_percent": {"F 2p": 63, "Hg 5d": 33, "Ra 6d": 1, "the rest": 2}, "shares_of_the_highest_filled_state_percent": {"F 2p": 66, "Hg 5d": 31, "Ra 6d": 1, "the rest": 2}, "shares_of_the_lowest_empty_state_percent": {"F 2p": 63, "Hg 5d": 34, "Ra 6d": 1, "the rest": 2}}, "structure": {"cell": {"a": 5.682, "c": 12.913}, "sites": [["Ra", "2a", 0, 0, 0], ["Hg", "4d", 0, 0.5, 0.25], ["F", "16k", 0.1856, 0.3069, 0.8566]], "relaxed_in": "r²SCAN", "starting_structure": "a guess, made by putting other elements into another crystal's structure, with its cell estimated from like compounds, by learned potentials and a fit to DFT's volumes"}, "ground_state": {"method": "r²SCAN", "program": "our DFT code", "energy_above_hull_meV_per_atom": 22, "magnetic_order": "antiferromagnetic"}, "notes_on_the_results": {"notes": ["The remaining notes are on the crystal's structure and ground state.", "At its size, the gap in r²SCAN is typically 20 to 40% too narrow, by our tests, and can be under half the real one."]}, "run_times": {"this_property": ["Our DFT code, r²SCAN single point with density of states, 2 runs (22 atoms, 75 k-points, 500-point k-mesh for the density of states, spin-polarised): 40 to 88 s each on 16 vCPUs.", "Of these, the runs added for the analysis of the shells (methods run: r²SCAN) used 11 vCPU-minutes.", "Of these, the runs added for the analysis of the band edges (methods run: r²SCAN) used 23 vCPU-minutes.", "A calculation may also rest on runs that weren't added for it."]}}